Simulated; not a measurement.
{"reaction": "Sn(CH3)(OH)3 + H2O → Sn(OH)4 + CH4", "what": "Protolysis in the gas: the OH of H2O takes the place of CH3 on Sn, and that leaves with its H.", "about": "One reaction of two uncharged molecules in the gas. The first is a precursor for atomic layer or chemical vapour deposition, a fragment of one or the product of its earlier exchanges, and the other a co-reactant, etchant, by-product or radical that it may meet. Such reactions run where doses overlap, and are only analogues of those on a surface. The reaction was listed by rule, so the same pair may react faster in another way, and its molecules may never have been made. Each is taken as a monomer, though some, such as BH3 and many of Al's, dimerise. Formulas show which atoms are joined, and no multiple bonds.", "method": {"program": "PySCF 2.15.1, in Gaussian basis sets with density fitting. Elements beyond Kr have scalar-relativistic core potentials, and lighter ones no relativity.", "search": "The learned potential OrbMol-v2 searched each molecule's shapes, conformers and spins. It sought the path from random guesses with the bonds half made, and by drawing the free molecules together, and followed each saddle down on both sides. Isomers of one complex are taken to interconvert freely.", "structures": "The lowest few forms of each molecule and the lowest path's saddles were relaxed in ωB97X-D3(BJ), in def2-TZVP with def2-SVP on C and H. So were that path's intermediates, and the reactants' complex and the deepest one where the potential binds them by over 34 kJ/mol, in one whole spin. That functional also gave the harmonic vibrations (by finite differences), the dipoles, the Mayer bond orders and the Hirshfeld charges, whose free atoms are spherical, spin-restricted Hartree–Fock ones.", "energies": "Single points on those structures in def2-TZVPD, with no counterpoise correction. ωB97M-V is the main method, and each molecule has the spin that is lowest in it. Open shells are unrestricted, and so is a singlet saddle, pair's complex or molecule with a partly filled d shell, where ωB97X-D3(BJ) finds that lower. Those states were tested for stability only in that functional, from which the others start. The d⁰ molecules of Cr, Ru and Os were tested too, unless a doubt says otherwise, but are taken as open shells only where all four functionals prefer that by 8 kJ/mol or more, since exact exchange favours it. Other singlet molecules are restricted and untested. r²SCAN has no exact exchange, and usually puts barriers too low. Spin–orbit coupling is left out, but for the levels of free O, OH and halogen atoms, which are from separate first-order PBE0 runs in our DFT code.", "CCSD(T)": "On restricted Hartree–Fock orbitals with a frozen core, in def2-TZVPP, plus MP2's change on going to def2-QZVPP. It isn't extrapolated to a complete basis. Transition metals' outer s and p shells, and the d shells of Ga to Br and In to I, are correlated in these valence bases with no counterpoise correction, which overbinds their saddles and complexes (by up to 26 kJ/mol, or 39%, in a few tests in MP2).", "thermal_terms": "Ideal gases at 1 bar, of rigid rotors with unscaled harmonic vibrations, each in one conformer. The entropy of modes under about 100 cm⁻¹ is damped by Grimme's formula. All the methods share these terms.", "rates": "Transition-state theory from the free reactants over each saddle, with Eckart's tunnelling. That is in series with their meeting, as hard spheres 5 Å across, and with the products' parting, by detailed balance with such a meeting (or for a single product, with its falling apart at kT/h). They're forward rates, in the limit of high pressure, with any complex in a steady state. An error of 10 kJ/mol changes one eightfold at 300 °C. The shared entropies' error can be tenfold too, and isn't in the spread."}, "known_errors": ["Against measurements on small molecules, ωB97M-V missed three of our five marks. Its reaction enthalpies are off by 7 kJ/mol on average (8%) in 27 cases with no transition metal, which passed, and by 20 (24%) in 14 with one, which missed. Its 16 rates of abstraction are off threefold on average, which passed. Its 12 other rates are off twentyfold, and their changes between like cases by 106%, which missed. The worst are its only two of transition metals: Ti(NMe2)4 with NH3 is ten million times too slow, for no known reason, and Fe(CO)4 with H2, which changes spin, 20,000 times too fast. Its 20 activation energies are off by 7 kJ/mol (42%), which missed. In that order CCSD(T), which lacks that Ti case, is off by 6%, 16%, elevenfold, eightfold and 21%. Four more cases have no calculated rate. Nearly all the rates are of silanes and germanes, and none is of Mo, W, Ru, Rh or Ir, nor of an exchange between centres, a silylation, an addition to an oxo or a transfer of O.", "In 47 random cases with a rate, most of them small, a separate search from other random starts gave one over ten times higher in 1 (2%), by 300,000 times, and over ten times lower in 2.", "DFT refines only the potential's lowest saddle for a stage, unless that fails. "], "molecules": {"Sn(CH3)(OH)3": {"spin": "singlet", "reacting_bonds": ["Sn–C 2.10 Å, order 1.10"], "charges_e": ["Sn +0.74"], "dipole_D": 0.29, "symmetry_number": 3}, "H2O": {"spin": "singlet", "reacting_bonds": ["H–O 0.96 Å, order 1.00"], "dipole_D": 2.05, "symmetry_number": 2}, "Sn(OH)4": {"spin": "singlet", "reacting_bonds": ["Sn–O 1.94 Å, order 1.00"], "charges_e": ["Sn +0.82"], "dipole_D": 0.02, "symmetry_number": 2}, "CH4": {"spin": "singlet", "reacting_bonds": ["H–C 1.10 Å, order 1.00"], "dipole_D": 0.0, "symmetry_number": 12}}, "reaction_enthalpy_at_298_K_kJ_mol": {"ωB97M-V": -26.3, "PW6B95-D3(BJ)": -28.2, "PBE0-D3(BJ)": -22.6, "r²SCAN-D4": -33.0, "CCSD(T)": -27.7, "range": "10.4 kJ/mol, 38% of their mean size", "signs": "agree"}, "of_which_zero_point_kJ_mol": 1.5, "reaction_entropy_at_298_K_J_mol_K": -14.7, "ωB97M-V_reaction_free_energy_at_1_bar_kJ_mol": {"100 °C": -21.2, "200 °C": -20.1, "300 °C": -19.0, "400 °C": -18.0}, "paths": [{"whole_spin": "singlet", "tries": 336, "path": "The lowest found. A lower one may exist.", "stages": [{"saddle_between": "the reactants' complex and the products' complex, by descents in DFT", "imaginary_mode_cm-1": "1448i", "enthalpy_over_the_free_reactants_at_298_K_kJ_mol": {"ωB97M-V": 126.8, "PW6B95-D3(BJ)": 128.5, "PBE0-D3(BJ)": 119.2, "r²SCAN-D4": 102.4, "CCSD(T)": 129.2, "range": "26.8 kJ/mol, 22% of their mean size", "signs": "agree"}, "of_which_zero_point_kJ_mol": 0.3, "entropy_at_298_K_J_mol_K": -165.8, "parting": ["Sn–C 2.36 Å, order 0.61", "H–O 1.29 Å, order 0.38"], "forming": ["Sn–O 2.13 Å, order 0.59", "H–C 1.37 Å, order 0.49"], "charge_on_the_first_reactants_atoms_e": 0.04, "structure_Å": "Sn 0.00 0.00 0.00; C -1.94 -1.26 -0.47; H -2.63 -0.48 -0.10; H -2.42 -2.23 -0.25; H -1.86 -1.19 -1.56; O 1.56 -0.20 -1.14; H 2.05 -1.00 -0.93; O 0.07 0.70 1.82; H -0.14 1.64 1.84; O -0.82 1.53 -0.92; H -0.31 1.77 -1.70; O 0.22 -1.95 0.82; H -0.94 -1.79 0.29; H 0.25 -1.95 1.79"}], "lowest_complexes_found": [{"what": "the reactants' complex", "enthalpy_over_the_free_reactants_at_298_K_kJ_mol": {"ωB97M-V": -41.8, "PW6B95-D3(BJ)": -37.3, "PBE0-D3(BJ)": -37.6, "r²SCAN-D4": -44.4, "range": "7.1 kJ/mol, 18% of their mean size", "signs": "agree"}, "entropy_at_298_K_J_mol_K": -146.1, "parting": ["Sn–C 2.10 Å, order 1.08", "H–O 0.97 Å, order 0.95"], "forming": ["Sn–O 2.48 Å, order 0.33", "H–C 3.67 Å, order 0.00"], "charge_on_the_first_reactants_atoms_e": -0.12}]}], "rates": {"°C": [100, 200, 300, 400], "log10_rate_constant_cm3_per_molecule_and_s": {"ωB97M-V": [-32.0, -28.4, -25.9, -24.1], "PW6B95-D3(BJ)": [-32.3, -28.6, -26.1, -24.2], "PBE0-D3(BJ)": [-31.0, -27.5, -25.2, -23.5], "r²SCAN-D4": [-28.6, -25.7, -23.7, -22.2], "CCSD(T)": [-32.3, -28.6, -26.1, -24.3], "range": [3.7, 2.9, 2.4, 2.1]}, "ωB97M-V_log10_chance_per_collision": [-22.7, -19.2, -16.7, -14.9], "ωB97M-V_limited_at_300_°C_by": "a saddle", "ωB97M-V_tunnelling_factor_at_the_highest_saddle": [5.8, 2.6, 1.9, 1.5]}, "run_times": ["search over shapes, conformers and spins, with the learned potential OrbMol-v2, 4 runs (3 to 11 atoms): 9 to 56 s each on 4 vCPUs (AMD EPYC, Intel Xeon).", "ωB97X-D3(BJ) relaxations and vibrations, and single points in four functionals, in PySCF, 2 runs (9 to 11 atoms): 270 to 320 s each on 8 vCPUs (AMD EPYC, Intel Xeon).", "ωB97X-D3(BJ) relaxations and vibrations, and single points in four functionals, in PySCF, 2 runs (3 to 5 atoms): 15 to 18 s each on 4 vCPUs (AMD EPYC).", "search for a reaction's path, with the learned potential OrbMol-v2, 2 runs (14 atoms): 349 to 749 s each on 16 vCPUs (AMD EPYC).", "ωB97X-D3(BJ) saddle search and vibrations, and single points in four functionals, in PySCF (14 atoms): 1,422 s on 8 vCPUs (AMD EPYC).", "ωB97X-D3(BJ) relaxation of a complex, its vibrations, and single points in four functionals, in PySCF (14 atoms): 636 s on 8 vCPUs (AMD EPYC).", "CCSD(T) in a triple-zeta basis, and MP2 in that and a quadruple-zeta one, in PySCF, 2 runs (11 to 14 atoms): 553 to 2,958 s each on 16 vCPUs (AMD EPYC).", "CCSD(T) in a triple-zeta basis, and MP2 in that and a quadruple-zeta one, in PySCF, 2 runs (3 to 5 atoms): 5 to 7 s each on 4 vCPUs (AMD EPYC).", "CCSD(T) in a triple-zeta basis, and MP2 in that and a quadruple-zeta one, in PySCF (9 atoms): 368 s on 8 vCPUs (AMD EPYC)."]}